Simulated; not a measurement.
{"step": "Ti(cyclo[CCHCHCHCH])Cl3* → TiCl3* + cyclo[CCHCHCHCH]*", "face": "Al₃Ti(110)", "method": "r²SCAN+rVV10 single points in two plane-wave PAW programs, our DFT code and VASP 6.6.1 (at 600 eV, mostly on its GW or hard potentials, with real-space projectors and from a rough start in RPBE), on a saddle and the minima on its two sides, as rev-vdW-DF2 made them from a learned potential's path. They share the slab of 84 atoms, the k-mesh and the smearing. Both values are without spin, so that they can be compared. rev-vdW-DF2 found no moment at the saddle, though r²SCAN may have a lower, magnetic state. The minima needn't be the lowest states of the reactants and products, and a star marks what is adsorbed. This tests the programs, and says nothing of the functional's own error.", "bonded": {"before": "Ti to 4 Al and 1 Ti; C to 1 Al (×2); Cl to 1 Al (×3)", "top": "Ti to 4 Al and 1 Ti; C to 2 Al; C to 1 Al; Cl to 1 Al (×3)", "after": "Ti to 4 Al and 1 Ti; C to 2 Al; C to 1 Al; Cl to 1 Al (×3)"}, "top_above_the_minimum_before_it_eV": {"our DFT code": 0.702, "VASP": 0.703, "difference": "0.001 eV, 0.1% of their mean size"}, "top_above_the_minimum_after_it_eV": {"our DFT code": 0.018, "VASP": 0.017, "difference": "0.001 eV, of values near zero"}, "run_times": ["r²SCAN+rVV10 single point on a slab in our DFT code, with a search for lower electronic states, 3 runs (97 atoms): 117 to 139 s each on 16 vCPUs (AMD EPYC)."]}